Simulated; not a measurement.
{"formula": "Sr7Ir4O19", "space_group": "P-1", "property": "lattice thermal conductivity", "of": {"temperature_K": 300}, "method": {"name": "harmonic phonons by finite displacements in r²SCAN", "program": "Our DFT code for the forces and phonopy 4.13 for the interpolation, with our own scripts for the force constants and sums", "known_error": "In our tests of r²SCAN, 11 of 136 crystals with a measured structure had an imaginary mode, and in 7 crystals whose lowest mode was at 20i to 73i cm⁻¹, VASP's lay within 9 cm⁻¹ of it."}, "notes": ["Wavevectors q are in the reciprocal axes of the conventional cell.", "The values leave out spin–orbit coupling.", "The remaining notes are on the crystal's structure and ground state.", "With spin–orbit coupling a gap in r²SCAN is usually too narrow, so it needn't be nearer the real one than the gap without.", "The magnetic orders were compared without spin–orbit coupling, which is strong on Ir, and can change which is lowest.", "r²SCAN can choose the wrong magnetic order, or give one to a crystal that really has none."], "caution": "Some of these results are doubtful; see the notes after them.", "values": {"conductivity_W_per_m_K": null}, "structure": {"cell": {"a": 5.528, "b": 7.363, "c": 10.489, "alpha": 97.71, "beta": 90.8, "gamma": 111.53}, "sites": [["Sr", "1a", 0, 0, 0], ["Sr", "2i", 0.087, 0.1628, 0.6634], ["Sr", "2i", 0.2887, 0.5845, 0.9095], ["Sr", "2i", 0.3593, 0.7116, 0.5433], ["Ir", "2i", 0.1695, 0.3376, 0.2801], ["Ir", "2i", 0.4698, 0.9328, 0.179], ["O", "1d", 0.5, 0, 0], ["O", "2i", 0.0072, 0.4964, 0.663], ["O", "2i", 0.1179, 0.2138, 0.4369], ["O", "2i", 0.1248, 0.7696, 0.1323], ["O", "2i", 0.1607, 0.8851, 0.7872], ["O", "2i", 0.1849, 0.397, 0.1108], ["O", "2i", 0.3755, 0.1695, 0.2162], ["O", "2i", 0.3975, 0.2619, 0.8739], ["O", "2i", 0.4524, 0.9084, 0.3546], ["O", "2i", 0.4909, 0.5245, 0.3465]], "relaxed_in": "r²SCAN", "starting_structure": "a guess, made by putting other elements into another crystal's structure, and relaxing or resizing it with learned potentials"}, "ground_state": {"method": "r²SCAN", "program": "our DFT code", "energy_above_hull_meV_per_atom": 0, "magnetic_order": "antiferromagnetic"}, "notes_on_the_results": {"notes": ["No conductivity was calculated, since the Boltzmann equation needs every phonon to be real.", "There are imaginary modes at 2 of the 8 wavevectors that were calculated. The lowest calculated mode is 27i cm⁻¹ at q = (0, 1/2, 0). It has 83% of its kinetic energy on O. O moves furthest. So the crystal would distort at 0 K, unless zero-point motion prevents it. Heat can make such a structure stable, which harmonic phonons can't show.", "The remaining notes are on the crystal's structure and ground state.", "The crystal's relaxation began in space group C2/m with 30 atoms in the primitive cell, and didn't keep that symmetry.", "The ground state's band edges weren't searched for again with spin–orbit coupling, so its gap with that may be too wide.", "Without a U, the gap in r²SCAN of a compound with moments on an open d shell can be several times too narrow."]}, "run_times": {"this_property": ["Our DFT code, r²SCAN single point, 421 runs (spin-polarised): from 89 s (60 atoms, 96 k-points) to 6.4 min (120 atoms, 48 k-points) on 16 vCPUs (AMD EPYC), summing to 28 h.", "Our DFT code, PBEsol+U single point, 2 runs (60 atoms, spin-polarised): 14 s (12 k-points) and 63 s (64 k-points) on 16 vCPUs (AMD EPYC).", "Our DFT code, PBEsol+U relaxation (60 atoms, 36 k-points, spin-polarised, 7 steps): 1.8 min on 16 vCPUs (AMD EPYC).", "Our DFT code, PBEsol+U single point with band energies, 2 runs (60 atoms, 64 k-points, spin-polarised): 2.2 min (bands at 67 k-points) and 3.0 min (bands at 113 k-points) on 16 vCPUs (AMD EPYC).", "Our DFT code, PBEsol+U DFPT permittivity and Born charges with their ground state (60 atoms, 64 k-points, further k-points of its own for the field's response, spin-polarised): 16 min on 16 vCPUs (AMD EPYC).", "phonopy, phonon spectrum and thermal properties from given force constants (30 atoms): 18 s on 4 vCPUs (AMD EPYC).", "phonopy, phonon density of states from given force constants (30 atoms): 7 s on 4 vCPUs (AMD EPYC).", "Together these used 460 vCPU-hours."]}}